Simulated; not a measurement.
{"formula": "Y3Zn2In9", "space_group": "Immm", "property": "Bader charges", "method": {"name": "r²SCAN, with Bader's analysis of the density", "program": "our DFT code", "known_error": "In our tests on over 100 crystals, our DFT code's and VASP's mean charges of an element differed by 0.01 e in the median, and by about 0.3 e at most, in perchlorates, where our DFT code's match a calculation with all the electrons."}, "notes": ["Sites are numbered by element in the order of the structure's list, and are given only where an element's atoms differ by 0.05 e or more.", "A Bader charge is not an oxidation state: in a salt it's usually smaller, and in an alloy it also counts how the atoms share the space.", "Our own script averages the atoms' charges, and gives any maximum of the density on a bond between two like atoms of a non-metal or metalloid to those atoms.", "Electrons between the atoms, as in an electride, count as an atom's unless the density has a maximum there."], "values": {"mean_charges_e": {"Y": 1.52, "Zn": -0.31, "In": -0.44}, "charges_of_unlike_sites_e": {"Y1": 1.48, "Y2": 1.54, "In1": -0.41, "In2": -0.28, "In3": -0.61}, "mean_basin_volumes_Å3": {"Y": 18.8, "Zn": 18.8, "In": 26.8}}, "structure": {"cell": {"a": 4.503, "b": 11.443, "c": 13.003}, "sites": [["Y", "2a", 0, 0, 0], ["Y", "4i", 0, 0, 0.3153], ["Zn", "4h", 0, 0.1803, 0.5], ["In", "2d", 0.5, 0, 0.5], ["In", "8l", 0, 0.2858, 0.1401], ["In", "8l", 0, 0.3748, 0.354]], "relaxed_in": "r²SCAN", "starting_structure": "a guess, made by putting other elements into a known structure and scaling its cell"}, "ground_state": {"method": "r²SCAN", "program": "our DFT code", "energy_above_hull_meV_per_atom": 126, "magnetic_order": "none"}, "run_times": {"this_property": ["Our DFT code, r²SCAN single point with Bader charges (14 atoms, 288 k-points): 16 s on 16 vCPUs (AMD EPYC)."]}}